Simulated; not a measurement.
{"series": "Wet etching by H₂PO₄⁻, with 3 further water molecules: Si–N(SiH₃)₂, with NH₂ or OH on the centre", "what_changes": "the number of OH groups on the centre", "about": "These values are gathered from the members' own records, and the series may have further members that aren't given here. A pair of members is compared in the methods that have both. The methods disagree on it if two put it in opposite orders, each by more than any stated margin, and it's otherwise too close to tell if one is within that margin. Signs are counted likewise. A percentage is null where the mean size is within the margin. Agreement between methods doesn't show that they're right.", "quantities": [{"quantity": "the free-energy barrier at 25 °C, in kJ/mol, as the largest rise from the separate reactants, their complex or an intermediate", "methods_and_checks": ["Each cluster is a free molecule, whose name gives the bond that breaks after a dash, or as atoms 1 and 2 of its SMILES, and one step's rate isn't a film's etch rate. The functionals' values are def2-TZVPD single points by PySCF 2.15.1, in SMD water unless another continuum is named, on B3LYP-D4's structures, which a learned potential proposed, and with B3LYP-D4's vibrations. Any CCSD(T) is Psi4 1.11's DLPNO, with MP2's correction to the basis limit and ωB97M-V's solvation. The separate reactants are the cluster alone, and the etchant with its waters, each at 1 mol/L but for water, which is pure. Every method's barrier is along the path whose top is the lowest found by ωB97M-V, though it may start from a minimum beside that path, and every method's highest free energy is on that same path, which needn't be the lowest by the other methods. These calculations missed their check against measurements. ωB97M-V's barriers are 13 kJ/mol (17%) off on average for molecules in water, and order 49 of 53 clearly different pairs rightly, but its differences are about as far off as the measured ones are large. Against films' etch rates it's 27 kJ/mol (30%) off for Si, Ge and their compounds, and 44 (54%) too low for metals' oxides. It orders only 24 of 35 clear pairs of films rightly, and wrongly makes nitride faster than silica in dilute HF, and Ge slower than Si in H₂O₂."]}, {"quantity": "the path's highest free energy above the separate reactants at 25 °C, in kJ/mol", "methods_and_checks": ["Each cluster is a free molecule, whose name gives the bond that breaks after a dash, or as atoms 1 and 2 of its SMILES, and one step's rate isn't a film's etch rate. The functionals' values are def2-TZVPD single points by PySCF 2.15.1, in SMD water unless another continuum is named, on B3LYP-D4's structures, which a learned potential proposed, and with B3LYP-D4's vibrations. Any CCSD(T) is Psi4 1.11's DLPNO, with MP2's correction to the basis limit and ωB97M-V's solvation. The separate reactants are the cluster alone, and the etchant with its waters, each at 1 mol/L but for water, which is pure. Every method's barrier is along the path whose top is the lowest found by ωB97M-V, though it may start from a minimum beside that path, and every method's highest free energy is on that same path, which needn't be the lowest by the other methods. These calculations missed their check against measurements. ωB97M-V's barriers are 13 kJ/mol (17%) off on average for molecules in water, and order 49 of 53 clearly different pairs rightly, but its differences are about as far off as the measured ones are large. Against films' etch rates it's 27 kJ/mol (30%) off for Si, Ge and their compounds, and 44 (54%) too low for metals' oxides. It orders only 24 of 35 clear pairs of films rightly, and wrongly makes nitride faster than silica in dilute HF, and Ge slower than Si in H₂O₂."], "members": [{"member": "Si(NH₂)₃–N(SiH₃)₂", "ωB97M-V": 38.5, "PBE0-D3(BJ)": 39.1, "r²SCAN-D4": 37.0, "LC-ωPBE-D3(BJ)": 32.6, "ωB97M-V in C-PCM": 50.8}, {"member": "Si(NH₂)₂(OH)–N(SiH₃)₂", "ωB97M-V": 34.4, "PBE0-D3(BJ)": 30.4, "LC-ωPBE-D3(BJ)": 28.7, "ωB97M-V in C-PCM": 51.4}, {"member": "Si(NH₂)(OH)₂–N(SiH₃)₂", "ωB97M-V": 26.8, "PBE0-D3(BJ)": 20.6, "r²SCAN-D4": 16.4, "LC-ωPBE-D3(BJ)": 22.0, "ωB97M-V in C-PCM": 35.9}, {"member": "Si(OH)₃–N(SiH₃)₂", "ωB97M-V": 67.2, "PBE0-D3(BJ)": 62.1, "r²SCAN-D4": 56.8, "LC-ωPBE-D3(BJ)": 60.0, "ωB97M-V in C-PCM": 63.3}]}]}